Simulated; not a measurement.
{"formula": "Lu5In3O", "space_group": "I4/mcm", "property": "plasma frequency and Fermi velocity", "method": {"name": "r²SCAN", "program": "The DFT code and BoltzTraP2 26.3.1", "known_error": "In our tests on 28 metals, its plasma frequencies missed the measured ones by 13% in the median and were mostly too high, most of all in the magnets Fe and FeSn, at 1.7 and 2.6 times the measured."}, "notes": ["BoltzTraP2 interpolated the bands from 148 irreducible k-points. The sums over the Fermi surface are at 300 K, without spin–orbit coupling. The plasma frequency is Drude's, unscreened. All electrons are taken to have one mean free path λ, which isn't calculated. Correlations that make electrons heavier are left out."], "structure": {"cell": {"a": 7.838, "c": 14.083}, "sites": [["Lu", "4c", 0, 0, 0], ["Lu", "16l", 0.1543, 0.6543, 0.1534], ["In", "4a", 0, 0, 0.25], ["In", "8h", 0.3662, 0.8662, 0], ["O", "4b", 0, 0.5, 0.25]], "relaxed_in": "r²SCAN", "starting_structure": "a guess, made by putting other elements into another crystal's structure, and relaxing or resizing it with learned potentials"}, "values": {"plasma_frequency_eV": 1.63, "rms_fermi_velocity_1e5_m_per_s": 3.46, "resistivity_times_mean_free_path_1e-16_ohm_m2": 69.7, "lowest_plasma_frequency_eV": 1.52, "highest_plasma_frequency_eV": 1.85, "resistivity_times_mean_free_path_along_best_axis_1e-16_ohm_m2": 60.9, "resistivity_times_mean_free_path_along_worst_axis_1e-16_ohm_m2": 75.2}, "ground_state": {"method": "r²SCAN", "program": "dft", "energy_above_hull_meV_per_atom": 0, "magnetic_order": "none"}, "notes_on_the_results": {"notes": ["The plasma frequency is 1.52 eV in the ab plane and 1.85 along c, with a root mean square of 1.63. On their own k-mesh, these sums have 0.21 states per eV and atom at the Fermi level.", "The resistivity times λ is 75.2 × 10⁻¹⁶ Ω m² in the ab plane and 60.9 along c, with a harmonic mean of 69.7."]}, "run_times": {"this_property": ["r²SCAN single point with band energies, 5 runs (18 atoms, 5×5×5 k-mesh): from 20 s (bands at 27 k-points) to 62 s (bands at 320 k-points) on 16 vCPUs (AMD EPYC), summing to 3.5 min.", "BoltzTraP2, band interpolation and Boltzmann transport, 3 runs (18 atoms): from 2 s (8 bands, 27 irreducible k-points) to 3 s (9 bands, 148 irreducible k-points) on 4 vCPUs (Intel Xeon), summing to 7 s.", "Together these used 56 vCPU-minutes."]}}